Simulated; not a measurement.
{"property": "how strain changes a point defect's energies", "host": "zinc-blende AlAs", "formula": "AlAs", "defect": "Cu on a site of Al", "symbol": "Cu_Al", "method": "Plane-wave PAW DFT, in a supercell of 256 sites with one k-point away from Γ, Gaussian smearing of 0.01 eV and no symmetry, at 0 K and without vibrations, dispersion or spin–orbit coupling. Each charge starts from its own lowest site, structure and spin, which a search of many sites, rebonded shapes and random moves had found in r²SCAN and HSE06, without strain. Other low shapes or spins were tried again here, and any that came lower was taken. HSE06 relaxed the atoms to 0.005 eV/Å without strain, and to 0.01 at each strain of the series. DD-r²SCAN and r²SCAN each moved the atoms again, without strain. Each method has its own lattice and elastic constants, and its cutoff's middle is 390 eV in HSE06, 450 eV in DD-r²SCAN and 450 eV in r²SCAN. DD-r²SCAN is a dielectric-dependent global hybrid on r²SCAN, whose 12.1% of exact exchange is the inverse of r²SCAN's optical permittivity. G₀W₀ gives only the slope of the host's gap, on r²SCAN's orbitals and lattice and among 6×6×6 k-points. Each relaxed cell was searched for lower electronic states, with an open shell's net spin held. A strained one starts from the unstrained structure and magnetic order, so another form may come lower under strain. Dipoles come from the stress less the perfect supercell's, averaged over the defect's own symmetry. Charged formation energies have Kumagai and Oba's correction, with r²SCAN's static permittivity and its slope in the strain. Their dipoles take the band edge's own slope, in place of the program's estimated offset.", "known_error": "Against measurements, and as a share of their mean size, HSE06 missed the volumes of 12 dopants in Si, Ge, GaAs and diamond by 20% on average, the pressure shifts of 16 levels in Si, Ge, GaAs and InP by 19%, and the traceless dipoles of 6 defects in Si and diamond by 26%, with every clear sign right. Most of those levels' shifts are largely the band's own. No other host was checked, and so no oxide or nitride.", "definitions": "Strain and stress are positive in tension. The conventional cell's a lies along x and its b in the plane of x and y, and tensors are listed as xx, yy, zz, yz, xz and xy. The elastic dipole is minus the formation energy's slope in the strain, with the atoms' chemical potentials fixed. The relaxation volume is that energy's slope in the pressure, where 1 Å³ is 6.24 meV/GPa. It's the crystal's change of volume at a fixed number of sites. An atom's listed neighbours are only its nearest, and may leave out bonds that are over about a tenth longer. A charged defect's values depend on where its electrons go, and have the Fermi level tied to the valence band's top unless they name the conduction band. Where a strain splits either edge, dipoles and slopes take its mean, while the series takes the highest valence state and the lowest conduction one. Under biaxial strain the crystal is a film on the named plane with a free face, and under uniaxial stress a bar along the named direction with free sides, both by linear elasticity. Slopes are for the printed orientation under each equivalent plane or direction. The series takes at each sign the one that lowers the energy most, as if the defect could turn. Each charge is oriented and turned by itself, so the difference of two charges' printed slopes needn't be a level's.", "notes": ["At the charge 0: Another spin lay close in the search, so the spin is uncertain.", "By the search it can also take the charge +1, at which it wasn't strained."], "host_crystal": {"space_group": "F-43m", "a_b_c_Å": {"HSE06": [5.683, 5.683, 5.683], "DD-r²SCAN": [5.668, 5.668, 5.668], "r²SCAN": [5.679, 5.679, 5.679]}, "volume_per_atom_Å3": {"HSE06": 22.94, "DD-r²SCAN": 22.76, "r²SCAN": 22.89}, "bulk_modulus_GPa": {"HSE06": 76, "DD-r²SCAN": 78, "r²SCAN": 76}, "elastic_constants_in_HSE06_GPa": {"C11": 116, "C12": 55, "C44": 57}, "band_gap_eV": {"HSE06": 2.09, "DD-r²SCAN": 2.34, "r²SCAN": 1.81}, "gap_under_pressure_meV_per_GPa": {"HSE06": -21.4, "DD-r²SCAN": -18.2, "r²SCAN": -19.6, "G₀W₀": -13.2}, "dipole_to_add_per_unit_charge_for_the_conduction_band_in_HSE06_eV": [-1.6, -1.6, -1.6, 0.0, 0.0, 0.0]}, "states": [{"charge": 0, "net_spin_μB": 2, "structure_in_HSE06": {"point_group_within_0.04_Å": "mm2", "in_words": "One Cu has 4 As at 2.38 to 2.48 Å, and lies on a site of Al, which in the perfect crystal has 4 neighbours at a mean 2.46 Å. The largest moments, in μB, are 0.40 on Cu, 0.31 on As, 0.31 on As and 0.13 on As.", "nearest_atoms_Å": ["Cu 0.00 0.00 0.00", "As -1.44 -1.44 -1.23", "As 1.44 1.44 -1.23", "As 1.39 -1.39 1.51", "As -1.39 1.39 1.51"]}, "Bader_charges_and_volumes_in_HSE06": "Cu +0.27 e and 16.3 Å³; the perfect host's Al +2.07 e and 7.4 Å³; the perfect host's As -2.07 e and 38.5 Å³", "elastic_dipole_eV": {"HSE06": [-0.6, -0.6, -3.1, 0.0, 0.0, 3.3], "DD-r²SCAN": [-0.9, -0.9, -3.4, 0.0, 0.0, 3.3], "r²SCAN": [-1.1, -1.1, -3.5, 0.0, 0.0, 3.2]}, "relaxation_volume_Å3": {"HSE06": -3.1, "DD-r²SCAN": -3.6, "r²SCAN": -4.1}, "slopes_of_the_formation_energy": {"meV_per_%_of_biaxial_strain": {"(0 0 1)": {"HSE06": -17, "DD-r²SCAN": -14, "r²SCAN": -11}, "(0 1 0), (1 0 0)": {"HSE06": 31, "DD-r²SCAN": 35, "r²SCAN": 35}}, "meV_per_%_of_strain_under_uniaxial_stress": {"[1 1 0]": {"HSE06": -42, "DD-r²SCAN": -40, "r²SCAN": -37}, "[1 -1 0]": {"HSE06": 25, "DD-r²SCAN": 26, "r²SCAN": 27}, "[1 0 -1], [0 1 1], [0 1 -1], [1 0 1]": {"HSE06": 15, "DD-r²SCAN": 17, "r²SCAN": 17}}}}, {"charge": -1, "net_spin_μB": 1, "structure_in_HSE06": {"point_group_within_0.04_Å": "-42m", "in_words": "One Cu has 4 As at 2.41 to 2.42 Å, and lies on a site of Al, which in the perfect crystal has 4 neighbours at a mean 2.46 Å. The largest moments, in μB, are 0.33 on Cu, 0.10 on As and 0.10 on As.", "nearest_atoms_Å": ["Cu 0.00 0.00 0.00", "As -1.33 -1.43 -1.42", "As 1.33 1.42 -1.42", "As 1.33 -1.42 1.43", "As -1.33 1.42 1.43"]}, "Bader_charges_and_volumes_in_HSE06": "Cu +0.30 e and 15.9 Å³", "elastic_dipole_eV": {"HSE06": [-4.5, 0.3, 0.3, 0.0, 0.0, 0.0], "DD-r²SCAN": [-4.7, 0.1, 0.1, 0.0, 0.0, 0.0], "r²SCAN": [-4.7, -0.2, -0.2, 0.0, 0.0, 0.0]}, "relaxation_volume_Å3": {"HSE06": -2.8, "DD-r²SCAN": -3.1, "r²SCAN": -3.6}, "relaxation_volume_with_the_Fermi_level_at_the_conduction_band_Å3": {"HSE06": 0.6, "DD-r²SCAN": -0.2, "r²SCAN": -0.5}, "slopes_of_the_formation_energy": {"meV_per_%_of_biaxial_strain": {"(0 0 1), (0 1 0)": {"HSE06": 45, "DD-r²SCAN": 46, "r²SCAN": 48}, "(1 0 0)": {"HSE06": -48, "DD-r²SCAN": -46, "r²SCAN": -41}}, "meV_per_%_of_strain_under_uniaxial_stress": {"[1 1 0], [1 -1 0], [1 0 -1], [1 0 1]": {"HSE06": 22, "DD-r²SCAN": 23, "r²SCAN": 23}, "[0 1 1], [0 1 -1]": {"HSE06": -23, "DD-r²SCAN": -23, "r²SCAN": -20}}}}, {"charge": -2, "net_spin_μB": 0, "structure_in_HSE06": {"point_group_within_0.04_Å": "-43m", "in_words": "One Cu has 4 As at 2.40 Å, and lies on a site of Al, which in the perfect crystal has 4 neighbours at a mean 2.46 Å.", "nearest_atoms_Å": ["Cu 0.00 0.00 0.00", "As -1.39 -1.39 -1.39", "As 1.39 1.39 -1.39", "As 1.39 -1.39 1.39", "As -1.39 1.39 1.39"]}, "Bader_charges_and_volumes_in_HSE06": "Cu +0.20 e and 16.0 Å³", "elastic_dipole_eV": {"HSE06": [-0.6, -0.6, -0.6, 0.0, 0.0, 0.0], "DD-r²SCAN": [-0.8, -0.8, -0.8, 0.0, 0.0, 0.0], "r²SCAN": [-1.1, -1.1, -1.1, 0.0, 0.0, 0.0]}, "relaxation_volume_Å3": {"HSE06": -1.2, "DD-r²SCAN": -1.6, "r²SCAN": -2.3}, "relaxation_volume_with_the_Fermi_level_at_the_conduction_band_Å3": {"HSE06": 5.7, "DD-r²SCAN": 4.2, "r²SCAN": 4.0}, "slopes_of_the_formation_energy": {"meV_per_%_of_biaxial_strain": {"(0 0 1), (0 1 0), (1 0 0)": {"HSE06": 6, "DD-r²SCAN": 8, "r²SCAN": 11}}, "meV_per_%_of_strain_under_uniaxial_stress": {"[1 1 0], [1 -1 0], [1 0 -1], [0 1 1], [0 1 -1], [1 0 1]": {"HSE06": 3, "DD-r²SCAN": 4, "r²SCAN": 6}}}}], "levels": [{"transition": "(0/-1)", "above_the_valence_band_eV": {"HSE06": 0.49, "DD-r²SCAN": 0.61, "r²SCAN": 0.42}, "growth_of_its_distance_from_the_valence_band_meV_per_GPa": {"HSE06": 2, "DD-r²SCAN": 3, "r²SCAN": 3}, "growth_of_its_distance_from_the_conduction_band_meV_per_GPa": {"HSE06": -23, "DD-r²SCAN": -22, "r²SCAN": -22}}, {"transition": "(-1/-2)", "above_the_valence_band_eV": {"HSE06": 1.06, "DD-r²SCAN": 1.22, "r²SCAN": 0.97}, "growth_of_its_distance_from_the_valence_band_meV_per_GPa": {"HSE06": 10, "DD-r²SCAN": 9, "r²SCAN": 8}, "growth_of_its_distance_from_the_conduction_band_meV_per_GPa": {"HSE06": -31, "DD-r²SCAN": -27, "r²SCAN": -28}}], "agreement_of_the_methods": "Each of the defect's volumes and slopes has 3 methods. Of the 17 that aren't close to zero, they agree on every sign, and their range is a median 13% of the largest size. They agree on the order of the charges' volumes.", "series_in_HSE06": {"hydrostatic_pressure": {"volume_change_%": [-1.5, 0.0, 1.5], "pressure_GPa": [1.17, 0.0, -1.1], "band_gap_eV": [2.066, 2.091, 2.114], "charge_0": {"change_in_formation_energy_meV": [-23, 0, 20], "mean_distance_from_Cu_to_its_4_nearest_As_Å": [2.411, 2.427, 2.444]}, "charge_-1": {"change_in_formation_energy_meV": [-22, 0, 18], "mean_distance_from_Cu_to_its_4_nearest_As_Å": [2.399, 2.414, 2.428]}, "charge_-2": {"change_in_formation_energy_meV": [-10, 0, 6], "mean_distance_from_Cu_to_its_4_nearest_As_Å": [2.387, 2.402, 2.415]}, "(0/-1)_above_the_valence_band_eV": [0.488, 0.486, 0.484], "(-1/-2)_above_the_valence_band_eV": [1.067, 1.055, 1.043]}, "biaxial_strain_on_(0 0 1)_unless_another_is_named": {"strain_%": [-2.0, -1.0, 0.0, 1.0, 2.0], "stress_GPa": [-2.53, -1.23, 0.0, 1.15, 2.24], "volume_change_per_unit_strain": 1.05, "band_gap_eV": [1.918, 2.006, 2.091, 1.98, 1.877], "rise_of_the_valence_top_beyond_its_mean_slope_meV": [76, 36, 0, 65, 129], "what_spin–orbit_coupling_would_add_to_that_rise_meV": [1, 0, 0, -27, -43], "charge_0": {"plane": ["(0 1 0)", "(0 1 0)", null, "(0 0 1)", "(0 0 1)"], "change_in_formation_energy_meV": [-184, -79, 0, -20, -45], "mean_distance_from_Cu_to_its_4_nearest_As_Å": [2.398, 2.409, 2.427, 2.439, 2.45]}, "charge_-1": {"plane": ["(0 0 1)", "(0 0 1)", null, "(1 0 0)", "(1 0 0)"], "change_in_formation_energy_meV": [-179, -84, 0, -113, -224], "mean_distance_from_Cu_to_its_4_nearest_As_Å": [2.393, 2.403, 2.414, 2.423, 2.433]}, "charge_-2": {"change_in_formation_energy_meV": [-172, -79, 0, -127, -253], "mean_distance_from_Cu_to_its_4_nearest_As_Å": [2.383, 2.392, 2.402, 2.413, 2.424]}, "(0/-1)_above_the_valence_band_eV": [0.492, 0.482, 0.486, 0.393, 0.308], "(-1/-2)_above_the_valence_band_eV": [1.061, 1.059, 1.055, 1.042, 1.025]}, "uniaxial_stress_along_[1 1 0]_unless_another_is_named": {"strain_%": [-1.0, 0.0, 1.0], "stress_GPa": [-1.19, 0.0, 1.14], "volume_change_per_unit_strain": 0.51, "band_gap_eV": [2.005, 2.091, 2.03], "rise_of_the_valence_top_beyond_its_mean_slope_meV": [62, 0, 31], "what_spin–orbit_coupling_would_add_to_that_rise_meV": [-25, 0, -3], "charge_0": {"direction": ["[1 -1 0]", null, "[1 1 0]"], "change_in_formation_energy_meV": [-28, 0, -41], "mean_distance_from_Cu_to_its_4_nearest_As_Å": [2.421, 2.427, 2.432]}, "charge_-1": {"direction": ["[1 1 0]", null, "[0 1 1]"], "change_in_formation_energy_meV": [-111, 0, -55], "mean_distance_from_Cu_to_its_4_nearest_As_Å": [2.409, 2.414, 2.419]}, "charge_-2": {"change_in_formation_energy_meV": [-128, 0, -61], "mean_distance_from_Cu_to_its_4_nearest_As_Å": [2.397, 2.402, 2.407]}, "(0/-1)_above_the_valence_band_eV": [0.404, 0.486, 0.473], "(-1/-2)_above_the_valence_band_eV": [1.038, 1.055, 1.049]}}, "run_times": ["r²SCAN relaxation and search for lower states of the perfect supercell, in the DFT code (256 atoms): 180 s on 32 vCPUs (AMD EPYC).", "r²SCAN relaxation, in the DFT code, 2 runs (256 atoms): 581 to 1,430 s each on 16 vCPUs (Intel Xeon).", "HSE06 relaxation and search for lower states of the perfect supercell, in the DFT code (256 atoms): 62 s on one H200.", "HSE06 relaxation, in the DFT code, 2 runs (256 atoms): 20 to 70 s each on one H100.", "HSE06 relaxation and search for lower states, in the DFT code, 4 runs (256 atoms): 93 to 184 s each on one H100.", "HSE06 relaxations and searches for lower states under strain of the perfect supercell, in the DFT code, 4 runs (256 atoms): 112 to 215 s each on one H200.", "HSE06 relaxations and searches for lower states under strain of the perfect supercell, in the DFT code, 3 runs (256 atoms): 128 to 234 s each on one H100.", "HSE06 relaxations and searches for lower states under strain, in the DFT code, 3 runs (256 atoms): 546 to 649 s each on one H100.", "DD-r²SCAN relaxation and search for lower states of the perfect supercell, in the DFT code (256 atoms): 93 s on one H100.", "DD-r²SCAN relaxation and search for lower states, in the DFT code, 3 runs (256 atoms): 116 to 166 s each on one H100.", "r²SCAN relaxation and search for lower states, in the DFT code, 3 runs (256 atoms): 424 to 1,353 s each on 32 vCPUs (AMD EPYC, AMD EPYC 9755, Intel Xeon)."]}